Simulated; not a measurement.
{"material": "I4/mcm TiSb₂(110) on I4₁/amd SrCu₂O₂(100)", "family": "metals on semiconductors and insulators", "design": {"substrate": "SrCu2O2", "film": "TiSb2", "fit": 1}, "method": "One abrupt interface between two stoichiometric slabs in vacuum, at 0 K, with the film strained to the substrate. Indices are on the axes of each space group's standard setting. Each crystal was relaxed beforehand in r²SCAN+rVV10 in VASP. The learned potential PET-MAD ranked its faces and endings, and with D3 chose the arrangement, and but for magnetic metals and some other magnets set the film's thinning and inner displacements and each slab's far face, which DFT holds as they are. r²SCAN+rVV10 in our DFT code (PAW, 480 eV, dipole correction) relaxed up to 6 Å on each side of the interface, and the same atoms of each slab alone, for up to three pairs of endings. The values are those of the pair with the highest work of separation less the cost of its two cuts, which is the potential's less what the bare slabs gain in DFT. Band edges are those of the unstrained bulk crystals in HSE06, plus any spin–orbit shift from r²SCAN in VASP, lined up by the atoms' potentials in each slab's middle, and followed to the interface along any field there.", "check_against_measurements": {"summary": "The barriers were compared with published measurements on 249 pairs, whatever face was measured and with a pair's two barriers related by its measured gap, and were 0.45 eV off for electrons and 0.53 for holes (root mean square), with the largest misses on wide gaps. Their differences between two substrates under one metal beat predicting none, though for electrons only narrowly without the gaps of over 5 eV, but those between two metals on one substrate didn't: they were 0.44 eV off against 0.38, though 70% of those measured at 0.2 eV or more had the right sign. The works were compared with those of 62 pairs, mostly from liquid drops on ceramics or glass and then raised by 28% (the median by which the solid metals' calculated surface energies exceed their liquids' measured surface tensions), and were 0.76 J/m² too high on average, most of all on nitrides, SiC and diamond, and their differences were worse than predicting none (1.04 against 0.54 J/m²). The dipole is unchecked. Where two metals' barriers were calculated to differ by 0.65 eV or more, the measured difference was typically a third of that, so a ranking of metals is the calculation's, and may not hold in real contacts. The 25 electron barriers that were calculated at 0.6 eV or less, with 1.5 eV or more for holes, were 0.5 eV too low on average. About a fifth of the library was added after this comparison: most of its magnets, ordered alloys and semimetals, every crystal of over 24 atoms, and those with Pr, Nd or a noble gas. Eleven electron barriers with those metals, seven of them Cr's, were then 0.77 eV off, or 0.43 without Cr on BN, which was 2.2 eV too low. Three more were stopped unfinished.", "properties": {"electron barrier": {"bar": "missed, with an error in a change of substrate of 0.63 eV, against a bar of 0.40 and 1.31 for predicting no change", "least_change_taken_as_resolved": "0.65 eV"}, "hole barrier": {"bar": "missed, with an error in a change of substrate of 0.80 eV, against a bar of 0.40 and 1.71 for predicting no change", "least_change_taken_as_resolved": "0.8 eV"}}, "failed": {"a barrier's change between two metals on one substrate": "an error of 0.44 eV, against a bar of 0.40 and 0.38 for predicting no change", "work of separation": "an error in a change of 1.04 J/m², against a bar of 0.45 and 0.54 for predicting no change"}}, "known_limit": "Against measurements of liquid metals on crystals with a gap, this method's works of separation did worse than predicting no change. They are those of ideal, clean faces, and can be many times the measured ones, above all on diamond, SiC and nitrides. Our DFT code often warns that a k-mesh, which is shifted off Γ, lacks the crystal's symmetry. For 107 bulk crystals with that warning, the HSE06 gaps were within 0.1 eV of VASP's. Its effect on the slabs is untested.", "warnings": ["Nothing tests how far the two crystals would react in time, or whether this interface could be grown. Other faces, endings or oxygen contents can give very different values."], "caution": "Some of these results are doubtful; see the notes after them.", "substrate": {"formula": "SrCu2O2", "space_group": "I4_1/amd", "lattice_lengths_A": [5.418, 5.418, 9.833], "face": "(100)", "cells_in_the_ending": 1, "outer_planes_before_relaxing": "Cu, Sr₂Cu₂O₄ at 1.4 Å, Cu₂ at 2.7 Å (the cut goes through a plane of Cu₂, and leaves it partly filled, with Cu)", "on_the_relaxed_bare_face": "each element's outermost atom lies at a depth of 0.0 Å for Cu, 0.4 Å for O and 0.5 Å for Sr", "hse06_gap_eV": 3.09, "r2scan_rvv10_gap_without_spin_orbit_coupling_eV": 2.03, "spin_orbit_coupling_included": true, "bare_ionisation_energy_eV": 4.73, "bare_electron_affinity_eV": 1.64}, "film": {"formula": "TiSb2", "space_group": "I4/mcm", "lattice_lengths_A": [6.677, 6.677, 5.785], "face": "(110)", "cells_in_the_ending": 1, "outer_planes_before_relaxing": "Sb, Ti₂ at 0.9 Å, Sb at 1.9 Å", "on_the_relaxed_bare_face": "each element's outermost atom lies at a depth of 0.0 Å for Sb and 1.1 Å for Ti", "note": "The lattice lengths are the unstrained crystal's, and the bare levels the strained film's.", "bare_work_function_eV": 4.61}, "fit": "2 cells of TiSb₂(110) on 1 of SrCu₂O₂(100), with [1-1-1] along [010], in 53.3 Å² and 106 atoms; the film is strained by +1.5% and −3.9% in the plane and +1.0% along its normal", "values": {"electron_barrier_eV": 1.45, "hole_barrier_eV": 1.64, "work_of_separation_J_per_m2": 1.15, "shortest_distance_across_A": 1.85, "interface_dipole_eV": 1.52}, "standard_errors": {}, "definitions": {"electron_barrier_eV": "The substrate's conduction edge less the Fermi level.", "hole_barrier_eV": "The Fermi level less the substrate's valence edge.", "work_of_separation_J_per_m2": "The energy to part the interface into two relaxed slabs, with the film still strained.", "shortest_distance_across_A": "The shortest distance between an atom of the substrate and one of the film.", "interface_dipole_eV": "How far joining raises the film's levels against the substrate's, from where a common vacuum level puts them."}, "search": ["the learned potential PET-MAD, with D3's dispersion, relaxed 32 placings of 2 pairs of endings, and has a work of separation of 1.23 J/m² for this one", "SrCu₂O₂ ends, before relaxing and in one cell of its face, in Cu, Sr₂Cu₂O₄ at 1.4 Å, Cu₂ at 2.7 Å (the cut goes through a plane of Cu₂, and leaves it partly filled, with Cu)", "TiSb₂ ends, before relaxing and in one cell of its face, in Sb, Ti₂ at 0.9 Å, Sb at 1.9 Å"], "other_endings": ["in the same DFT with TiSb₂ ending in Sb₂, Sb at 1.4 Å, Ti₂ at 2.4 Å, which ranks 0.39 J/m² behind: electron barrier 2.18 eV, hole barrier 0.91 eV, dipole +1.13 eV and work of separation 0.79 J/m², with a bare work function of 4.94 eV for TiSb₂ and Sb–Cu nearest across (its joined cell's furthest atom, of Cu, moved 0.54 Å; less sure, for charge in r²SCAN's own bands)"], "bonding": "shortest distance across 1.85 Å (Ti–O, the film's atom first); contacts within 1.17 times their covalent radii and 0.7 Å of both atoms' shortest: Ti–O 1.9 per nm² at 1.85 Å, Sb–Cu 3.8 per nm² at 2.59–2.67 Å, Ti–Cu 3.8 per nm² at 2.63–2.79 Å, Sb–Sr 3.8 per nm² at 3.25–3.53 Å", "structure": {"cell_A": [[5.418, 0.0, 0.0], [0.0, 9.833, 0.0], [0.0, 0.0, 46.08]], "symbols": "Cu Sr Sr Cu Cu O O O O Cu Cu Sr Sr Cu Cu O O O O Cu Cu Sr Sr Cu Cu O O O O Cu Cu Sr Sr Cu Cu O O O O Cu Cu Sr Sr Cu Cu O O O O Cu Cu Sr Sr Cu Cu O O O O Cu Cu Sr Sr Cu Cu O O O O Cu Sb Sb Sb Ti Ti Sb Sb Sb Sb Ti Ti Sb Sb Sb Sb Ti Ti Sb Sb Sb Sb Ti Ti Sb Sb Sb Sb Ti Ti Sb Sb Sb Sb Ti Ti Sb", "substrate_atoms": 70, "positions_from_the_learned_potential_A": [[5.42, 0.55, 6.91], [2.71, 2.34, 7.49], [0.0, 4.89, 7.47], [1.36, 8.48, 7.43], [4.05, 8.47, 7.43], [5.42, 2.39, 7.36], [2.7, 4.7, 7.5], [2.71, 9.7, 7.61], [5.42, 7.28, 7.61], [2.71, 5.97, 8.78], [0.0, 1.54, 9.07], [5.42, 7.35, 10.16], [2.71, 9.76, 10.18], [4.06, 3.64, 10.16], [1.36, 3.64, 10.16], [2.71, 7.28, 10.1], [5.42, 0.03, 10.21], [0.0, 4.89, 10.19], [2.71, 2.39, 10.16], [0.0, 1.19, 11.6], [2.71, 6.1, 11.5], [2.71, 2.46, 12.9], [5.42, 4.92, 12.9], [1.35, 8.6, 12.9], [4.06, 8.6, 12.9], [0.0, 2.47, 12.9], [2.71, 4.9, 12.9], [2.71, 0.01, 12.9], [5.42, 7.36, 12.9], [2.71, 6.15, 14.25], [0.0, 1.23, 14.25], [0.0, 7.37, 15.6], [2.71, 0.0, 15.6], [4.06, 3.69, 15.6], [1.35, 3.69, 15.6], [2.71, 7.39, 15.6], [5.42, 9.82, 15.6], [0.0, 4.93, 15.6], [2.71, 2.44, 15.6], [0.0, 1.23, 16.96], [2.71, 6.15, 16.96], [2.71, 2.46, 18.31], [0.0, 4.92, 18.31], [1.35, 8.6, 18.31], [4.06, 8.6, 18.31], [0.0, 2.47, 18.31], [2.71, 4.9, 18.31], [2.71, 0.01, 18.31], [5.42, 7.36, 18.31], [2.71, 5.98, 19.82], [0.0, 1.19, 19.62], [0.0, 7.33, 21.03], [2.71, 9.73, 20.97], [4.05, 3.67, 21.02], [1.35, 3.67, 21.02], [2.73, 7.19, 21.21], [0.03, 9.77, 20.96], [5.41, 4.89, 21.07], [2.69, 2.42, 20.94], [5.38, 1.21, 22.28], [2.68, 6.22, 22.78], [2.7, 2.4, 23.54], [5.38, 5.0, 23.79], [1.38, 8.71, 23.8], [4.18, 8.75, 23.82], [5.25, 2.52, 23.54], [2.66, 5.03, 24.26], [2.75, 0.04, 23.43], [0.08, 7.43, 23.48], [5.29, 1.06, 24.92], [2.7, 6.68, 39.17], [5.3, 8.23, 39.17], [5.36, 5.0, 37.85], [2.65, 5.0, 36.79], [1.29, 7.45, 36.76], [4.0, 7.46, 35.93], [4.11, 4.26, 34.42], [1.18, 5.75, 34.42], [4.0, 7.46, 32.97], [1.29, 7.46, 32.05], [2.65, 5.0, 32.02], [5.36, 5.01, 31.18], [2.72, 6.66, 29.61], [5.27, 8.09, 29.65], [5.34, 5.09, 27.21], [2.66, 5.08, 26.12], [1.33, 7.48, 27.26], [3.99, 7.73, 26.22], [5.4, 1.77, 39.17], [2.59, 3.31, 39.17], [2.66, 0.08, 37.85], [5.36, 0.08, 36.79], [4.0, 2.54, 36.76], [1.29, 2.55, 35.93], [1.4, 9.18, 34.42], [3.89, 0.83, 34.42], [1.3, 2.54, 32.97], [4.0, 2.55, 32.05], [5.36, 0.09, 32.02], [2.65, 0.08, 31.1], [0.04, 1.92, 29.7], [2.58, 3.34, 29.66], [2.67, 0.08, 28.09], [5.36, 0.11, 27.41], [4.01, 2.59, 27.33], [1.33, 2.47, 26.5]], "relaxed_positions_A": [[5.42, 0.55, 6.91], [2.71, 2.34, 7.49], [0.0, 4.89, 7.47], [1.36, 8.48, 7.43], [4.05, 8.47, 7.43], [5.42, 2.39, 7.36], [2.7, 4.7, 7.5], [2.71, 9.7, 7.61], [5.42, 7.28, 7.61], [2.71, 5.97, 8.78], [0.0, 1.54, 9.07], [5.42, 7.35, 10.16], [2.71, 9.76, 10.18], [4.06, 3.64, 10.16], [1.36, 3.64, 10.16], [2.71, 7.28, 10.1], [5.42, 0.03, 10.21], [0.0, 4.89, 10.19], [2.71, 2.39, 10.16], [0.0, 1.19, 11.6], [2.71, 6.1, 11.5], [2.71, 2.46, 12.9], [5.42, 4.92, 12.9], [1.35, 8.6, 12.9], [4.06, 8.6, 12.9], [0.0, 2.47, 12.9], [2.71, 4.9, 12.9], [2.71, 0.01, 12.9], [5.42, 7.36, 12.9], [2.71, 6.15, 14.25], [0.0, 1.23, 14.25], [0.0, 7.37, 15.6], [2.71, 0.0, 15.6], [4.06, 3.69, 15.6], [1.35, 3.69, 15.6], [2.71, 7.39, 15.6], [5.42, 9.82, 15.6], [0.0, 4.93, 15.6], [2.71, 2.44, 15.6], [0.0, 1.23, 16.96], [2.71, 6.15, 16.96], [2.71, 2.46, 18.31], [0.0, 4.92, 18.31], [1.35, 8.6, 18.31], [4.06, 8.6, 18.31], [0.0, 2.47, 18.31], [2.71, 4.9, 18.31], [2.71, 0.01, 18.31], [5.42, 7.36, 18.31], [2.71, 6.0, 19.8], [-0.0, 1.21, 19.64], [-0.01, 7.34, 21.01], [2.7, 9.73, 20.95], [4.04, 3.66, 21.01], [1.34, 3.68, 21.01], [2.72, 7.2, 21.19], [0.02, 9.79, 20.96], [5.4, 4.89, 21.09], [2.68, 2.43, 20.92], [5.34, 1.18, 22.33], [2.67, 6.24, 22.78], [2.62, 2.39, 23.52], [5.36, 5.0, 23.75], [1.39, 8.68, 23.69], [4.18, 8.73, 23.77], [5.16, 2.52, 23.56], [2.65, 5.07, 24.26], [2.75, 0.04, 23.42], [0.09, 7.42, 23.47], [5.09, 1.27, 25.1], [2.75, 6.64, 39.26], [5.36, 8.19, 39.25], [5.42, 4.96, 37.94], [2.71, 4.96, 36.87], [1.35, 7.42, 36.84], [4.06, 7.43, 36.01], [4.17, 4.22, 34.51], [1.24, 5.71, 34.51], [4.06, 7.42, 33.06], [1.35, 7.42, 32.14], [2.7, 4.96, 32.11], [5.41, 4.98, 31.28], [2.75, 6.68, 29.72], [5.29, 8.1, 29.73], [5.36, 5.08, 27.28], [2.69, 5.14, 26.11], [1.35, 7.45, 27.35], [4.0, 7.74, 26.24], [5.46, 1.73, 39.26], [2.65, 3.27, 39.25], [2.71, 0.04, 37.94], [5.42, 0.04, 36.87], [4.06, 2.5, 36.84], [1.35, 2.51, 36.01], [1.46, 9.14, 34.51], [3.95, 0.79, 34.51], [1.35, 2.51, 33.06], [4.06, 2.51, 32.14], [5.41, 0.05, 32.11], [2.69, 0.06, 31.16], [0.13, 1.83, 29.77], [2.66, 3.26, 29.77], [2.73, 0.04, 28.03], [5.43, 0.14, 27.45], [4.08, 2.57, 27.35], [1.43, 2.51, 26.55]], "largest_force_eV_per_A": 0.058}, "notes_on_the_results": {"warnings": ["SrCu₂O₂'s bare levels, and so the dipole, are those of its partly filled plane, and may be far from a real surface's. So may the line-up, where the crystals hardly bond.", "The joined cell has rearranged, moving an atom of Ti in TiSb₂ by 1.3 Å, and another search could end elsewhere."]}, "run_times": ["structure search with the learned potential PET-MAD and D3 (106 atoms): 274 s on 16 vCPUs (AMD EPYC).", "r²SCAN+rVV10 potentials and edges of a bulk crystal in our DFT code (10 atoms): 8 s on 16 vCPUs (Intel Xeon).", "HSE06 band edges of a bulk crystal in our DFT code (10 atoms): 11 s on 16 vCPUs (AMD EPYC).", "r²SCAN+rVV10 relaxation of a slab in our DFT code, 5 runs (36 to 106 atoms): 67 to 642 s each on 16 vCPUs (AMD EPYC, Intel Xeon).", "r²SCAN+rVV10 single point of a slab in our DFT code, 5 runs (36 to 106 atoms): 49 to 595 s each on 16 vCPUs (AMD EPYC, Intel Xeon)."]}